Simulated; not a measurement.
{"formula": "SrLa2TeO7", "space_group": "P2_1/c", "property": "Bader charges", "method": {"name": "r²SCAN, with Bader's analysis of the density", "program": "our DFT code", "known_error": "In our tests on over 100 crystals, our DFT code's and VASP's mean charges of an element differed by 0.01 e in the median, and by about 0.3 e at most, in perchlorates, where our DFT code's match a calculation with all the electrons."}, "notes": ["A Bader charge is not an oxidation state: in a salt it's usually smaller, and in an alloy it also counts how the atoms share the space.", "Our own script averages the atoms' charges, and gives any maximum of the density on a bond between two like atoms of a non-metal or metalloid to those atoms.", "The values leave out spin–orbit coupling.", "The remaining notes are on the crystal's structure and ground state.", "The gap in r²SCAN is typically 20 to 30% too narrow, by our tests."], "structure": {"cell": {"a": 8.896, "b": 5.767, "c": 12.8, "beta": 105.25}, "sites": [["Sr", "4e", 0.0079, 0.0266, 0.3626], ["La", "4e", 0.298, 0.5191, 0.4203], ["La", "4e", 0.4319, 0.0084, 0.6303], ["Te", "4e", 0.2131, 0.0395, 0.1655], ["O", "4e", 0.002, 0.5387, 0.337], ["O", "4e", 0.1819, 0.2529, 0.5397], ["O", "4e", 0.1969, 0.7338, 0.5753], ["O", "4e", 0.2403, 0.1735, 0.7475], ["O", "4e", 0.2587, 0.6327, 0.8003], ["O", "4e", 0.435, 0.0455, 0.1778], ["O", "4e", 0.4929, 0.24, 0.4907]], "relaxed_in": "r²SCAN", "starting_structure": "a guess, made by putting other elements into another crystal's structure, and relaxing or resizing it with learned potentials"}, "values": {"mean_charges_e": {"Sr": 1.64, "La": 2.18, "Te": 3.38, "O": -1.34}, "mean_basin_volumes_Å3": {"Sr": 17.1, "La": 17.9, "Te": 8.5, "O": 13.9}}, "ground_state": {"method": "r²SCAN", "program": "our DFT code", "energy_above_hull_meV_per_atom": 0, "magnetic_order": "none"}, "run_times": {"this_property": ["Our DFT code, r²SCAN single point with Bader charges (44 atoms, 72 k-points): 36 s on 16 vCPUs (AMD EPYC)."]}}